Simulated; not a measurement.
{"formula": "Y6Pt2Sn", "space_group": "Immm", "property": "electric field gradients and quadrupole couplings", "method": {"name": "r²SCAN", "program": "dft", "known_error": "These runs use's own PAW data, which differ from the ground state's."}, "notes": ["The gradients are for atoms at rest. Vzz is the tensor's principal value of largest size. A site's number counts its element's sites in the structure's order.", "Spin–orbit coupling is left out, which can move the gradients at and beside Pt and Sn. In our tests it moved some heavy elements' by next to nothing, and Bi's in Bi₂Se₃ by over half."], "caution": "Some of these results are doubtful; see the notes after them.", "values": {"sites": {"Y1": {"Vzz_1e21_V_per_m2": 3.65, "asymmetry": 0.76}, "Y2": {"Vzz_1e21_V_per_m2": -0.38, "asymmetry": 0.71}, "Y3": {"Vzz_1e21_V_per_m2": -9.77, "asymmetry": 0.63}, "Pt1": {"Vzz_1e21_V_per_m2": 34.9, "asymmetry": 0.94, "Vzz_axis": "along c"}, "Pt2": {"Vzz_1e21_V_per_m2": -36.1, "asymmetry": 0.55, "Vzz_axis": "along b"}, "Sn1": {"Vzz_1e21_V_per_m2": -5.0, "asymmetry": 0.88}, "Sn2": {"Vzz_1e21_V_per_m2": 13.6, "asymmetry": 0.18}}}, "structure": {"cell": {"a": 9.429, "b": 9.758, "c": 10.568}, "sites": [["Y", "8l", 0, 0.2984, 0.2319], ["Y", "8m", 0.1937, 0, 0.1684], ["Y", "8n", 0.2948, 0.3188, 0], ["Pt", "4g", 0, 0.1595, 0], ["Pt", "4i", 0, 0, 0.3648], ["Sn", "2b", 0, 0.5, 0.5], ["Sn", "2d", 0.5, 0, 0.5]], "relaxed_in": "r²SCAN", "starting_structure": "a guess, made by putting other elements into a known structure and scaling its cell"}, "ground_state": {"method": "r²SCAN", "program": "dft", "energy_above_hull_meV_per_atom": 64, "magnetic_order": "none"}, "notes_on_the_results": {"notes": ["By Löwdin's projections in the DFT code, Pt1's d orbitals hold 8.96 electrons, and dxy + dx²−y² − (dxz + dyz)/2 − dz² is +0.03, with z along the axis of Vzz; Pt2's d orbitals hold 8.98 electrons, and dxy + dx²−y² − (dxz + dyz)/2 − dz² is −0.01, with z along the axis of Vzz. These counts move charge from anions to cations, so they compare only between sites with like neighbours, and to about 0.03 electron. A positive imbalance makes Vzz more positive, but uneven p orbitals, which aren't counted, often outweigh it.", "The gradient at Pt1 and Pt2 is what is left of large parts that cancel.", "At Y1, Y2, Y3, Sn1 and Sn2, a coarser mesh of k-points may change the gradient by up to a quarter, or by 0.04 × 10²¹ V/m² where it is small.", "We haven't compared a gradient at Pt1 and Pt2 with measurement, so the known error doesn't cover it.", "Where the asymmetry is near 1, Vzz's sign and axis say little."]}, "run_times": {"this_property": ["r²SCAN single point with electric field gradients (18 atoms, 384 k-points): 4.8 min on 4 vCPUs (Intel Xeon).", "r²SCAN single point with electric field gradients on a coarser k-mesh as a check (18 atoms, 192 k-points): 1.7 min on 4 vCPUs (Intel Xeon).", "r²SCAN single point (18 atoms, 192 k-points): 32 s on 16 vCPUs (Intel Xeon).", "Together these used 34 vCPU-minutes."]}}